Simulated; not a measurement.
{"reaction": "SiCl3F + HF → SiCl2F2 + HCl", "what": "Protolysis in the gas: the F of HF takes the place of Cl on Si, and that leaves with its H.", "about": "One reaction of two uncharged molecules in the gas. The first is a precursor for atomic layer or chemical vapour deposition, a fragment of one or the product of its earlier exchanges, and the other a co-reactant, etchant, by-product or radical that it may meet. Such reactions run where doses overlap, and are only analogues of those on a surface. The reaction was listed by rule, so the same pair may react faster in another way, and its molecules may never have been made. Each is taken as a monomer, though some, such as BH3 and many of Al's, dimerise. Formulas show which atoms are joined, and no multiple bonds.", "method": {"program": "PySCF 2.15.1, in Gaussian basis sets with density fitting. Elements beyond Kr have scalar-relativistic core potentials, and lighter ones no relativity.", "search": "The learned potential OrbMol-v2 searched each molecule's shapes, conformers and spins. It sought the path from random guesses with the bonds half made, and by drawing the free molecules together, and followed each saddle down on both sides. Isomers of one complex are taken to interconvert freely.", "structures": "The lowest few forms of each molecule and the lowest path's saddles were relaxed in ωB97X-D3(BJ), in def2-TZVP with def2-SVP on C and H. So were that path's intermediates, and the reactants' complex and the deepest one where the potential binds them by over 34 kJ/mol, in one whole spin. That functional also gave the harmonic vibrations (by finite differences), the dipoles, the Mayer bond orders and the Hirshfeld charges, whose free atoms are spherical, spin-restricted Hartree–Fock ones.", "energies": "Single points on those structures in def2-TZVPD, with no counterpoise correction. ωB97M-V is the main method, and each molecule has the spin that is lowest in it. Open shells are unrestricted, and so is a singlet saddle, pair's complex or molecule with a partly filled d shell, where ωB97X-D3(BJ) finds that lower. Those states were tested for stability only in that functional, from which the others start. The d⁰ molecules of Cr, Ru and Os were tested too, unless a doubt says otherwise, but are taken as open shells only where all four functionals prefer that by 8 kJ/mol or more, since exact exchange favours it. Other singlet molecules are restricted and untested. r²SCAN has no exact exchange, and usually puts barriers too low. Spin–orbit coupling is left out, but for the levels of free O, OH and halogen atoms, which are from separate first-order PBE0 runs in our DFT code.", "CCSD(T)": "On restricted Hartree–Fock orbitals with a frozen core, in def2-TZVPP, plus MP2's change on going to def2-QZVPP. It isn't extrapolated to a complete basis. Transition metals' outer s and p shells, and the d shells of Ga to Br and In to I, are correlated in these valence bases with no counterpoise correction, which overbinds their saddles and complexes (by up to 26 kJ/mol, or 39%, in a few tests in MP2).", "thermal_terms": "Ideal gases at 1 bar, of rigid rotors with unscaled harmonic vibrations, each in one conformer. The entropy of modes under about 100 cm⁻¹ is damped by Grimme's formula. All the methods share these terms.", "rates": "Transition-state theory from the free reactants over each saddle, with Eckart's tunnelling. That is in series with their meeting, as hard spheres 5 Å across, and with the products' parting, by detailed balance with such a meeting (or for a single product, with its falling apart at kT/h). They're forward rates, in the limit of high pressure, with any complex in a steady state. An error of 10 kJ/mol changes one eightfold at 300 °C. The shared entropies' error can be tenfold too, and isn't in the spread."}, "known_errors": ["Against measurements on small molecules, ωB97M-V missed three of our five marks. Its reaction enthalpies are off by 7 kJ/mol on average (8%) in 27 cases with no transition metal, which passed, and by 20 (24%) in 14 with one, which missed. Its 16 rates of abstraction are off threefold on average, which passed. Its 12 other rates are off twentyfold, and their changes between like cases by 106%, which missed. The worst are its only two of transition metals: Ti(NMe2)4 with NH3 is ten million times too slow, for no known reason, and Fe(CO)4 with H2, which changes spin, 20,000 times too fast. Its 20 activation energies are off by 7 kJ/mol (42%), which missed. In that order CCSD(T), which lacks that Ti case, is off by 6%, 16%, elevenfold, eightfold and 21%. Four more cases have no calculated rate. Nearly all the rates are of silanes and germanes, and none is of Mo, W, Ru, Rh or Ir, nor of an exchange between centres, a silylation, an addition to an oxo or a transfer of O.", "In 47 random cases with a rate, most of them small, a separate search from other random starts gave one over ten times higher in 1 (2%), by 300,000 times, and over ten times lower in 2.", "DFT refines only the potential's lowest saddle for a stage, unless that fails. "], "molecules": {"SiCl3F": {"spin": "singlet", "reacting_bonds": ["Si–Cl 2.01 Å, order 1.26"], "charges_e": ["Si +0.42"], "dipole_D": 0.54, "symmetry_number": 3}, "HF": {"spin": "singlet", "reacting_bonds": ["H–F 0.93 Å, order 0.97"], "dipole_D": 1.9, "symmetry_number": 1}, "SiCl2F2": {"spin": "singlet", "reacting_bonds": ["Si–F 1.58 Å, order 1.19"], "charges_e": ["Si +0.50"], "dipole_D": 0.66, "symmetry_number": 2}, "HCl": {"spin": "singlet", "reacting_bonds": ["H–Cl 1.28 Å, order 0.99"], "dipole_D": 1.26, "symmetry_number": 1}}, "reaction_enthalpy_at_298_K_kJ_mol": {"ωB97M-V": -54.5, "PW6B95-D3(BJ)": -53.0, "PBE0-D3(BJ)": -47.3, "r²SCAN-D4": -57.0, "CCSD(T)": -57.4, "range": "10.1 kJ/mol, 19% of their mean size", "signs": "agree"}, "of_which_zero_point_kJ_mol": -3.3, "reaction_entropy_at_298_K_J_mol_K": 4.8, "ωB97M-V_reaction_free_energy_at_1_bar_kJ_mol": {"100 °C": -56.3, "200 °C": -56.8, "300 °C": -57.2, "400 °C": -57.5}, "paths": [{"whole_spin": "singlet", "tries": 192, "path": "The lowest found. A lower one may exist.", "stages": [{"saddle_between": "the reactants' complex and the products' complex, by descents in DFT", "imaginary_mode_cm-1": "302i", "enthalpy_over_the_free_reactants_at_298_K_kJ_mol": {"ωB97M-V": 110.7, "PW6B95-D3(BJ)": 111.2, "PBE0-D3(BJ)": 108.7, "r²SCAN-D4": 99.9, "CCSD(T)": 124.0, "range": "24.1 kJ/mol, 22% of their mean size", "signs": "agree"}, "of_which_zero_point_kJ_mol": 1.5, "entropy_at_298_K_J_mol_K": -137.2, "parting": ["Si–Cl 2.30 Å, order 0.79", "H–F 1.05 Å, order 0.62"], "forming": ["Si–F 1.89 Å, order 0.58", "H–Cl 1.69 Å, order 0.34"], "charge_on_the_first_reactants_atoms_e": -0.11, "structure_Å": "F 0.00 0.00 0.00; Si 0.26 -0.50 1.50; Cl 0.14 -1.94 3.29; Cl 2.28 -0.51 1.50; Cl -0.74 0.95 2.49; F -0.65 -2.04 0.90; H -0.56 -2.48 1.84"}]}], "rates": {"°C": [100, 200, 300, 400], "log10_rate_constant_cm3_per_molecule_and_s": {"ωB97M-V": [-29.1, -25.7, -23.5, -21.9], "PW6B95-D3(BJ)": [-29.2, -25.8, -23.5, -21.9], "PBE0-D3(BJ)": [-28.8, -25.5, -23.3, -21.7], "r²SCAN-D4": [-27.6, -24.5, -22.5, -21.1], "CCSD(T)": [-31.0, -27.2, -24.7, -22.9], "range": [3.4, 2.7, 2.2, 1.8]}, "ωB97M-V_log10_chance_per_collision": [-19.8, -16.5, -14.3, -12.7], "ωB97M-V_limited_at_300_°C_by": "a saddle", "ωB97M-V_tunnelling_factor_at_the_highest_saddle": [1.1, 1.0, 1.0, 1.0]}, "run_times": ["search over shapes, conformers and spins, with the learned potential OrbMol-v2, 4 runs (2 to 5 atoms): 10 to 20 s each on 4 vCPUs (AMD EPYC).", "ωB97X-D3(BJ) relaxations and vibrations, and single points in four functionals, in PySCF, 2 runs (5 atoms): 98 to 135 s each on 8 vCPUs (AMD EPYC, Intel Xeon).", "ωB97X-D3(BJ) relaxations and vibrations, and single points in four functionals, in PySCF, 2 runs (2 atoms): 8 to 10 s each on 4 vCPUs (AMD EPYC).", "search for a reaction's path, with the learned potential OrbMol-v2, 2 runs (7 atoms): 123 to 238 s each on 16 vCPUs (AMD EPYC).", "ωB97X-D3(BJ) saddle search and vibrations, and single points in four functionals, in PySCF (7 atoms): 690 s on 8 vCPUs (AMD EPYC).", "CCSD(T) in a triple-zeta basis, and MP2 in that and a quadruple-zeta one, in PySCF, 3 runs (5 to 7 atoms): 163 to 354 s each on 8 vCPUs (AMD EPYC).", "CCSD(T) in a triple-zeta basis, and MP2 in that and a quadruple-zeta one, in PySCF, 2 runs (2 atoms): 4 s each on 4 vCPUs (AMD EPYC)."]}